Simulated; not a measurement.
{"material": "amorphous Sb₁₅S₆₄.₆Te₂₀.₄", "family": "chalcogenide glasses", "design": {"Ge": 0, "As": 0, "Sb": 15, "Si": 0, "Ga": 0, "chalcogens": {"S": 76, "Te": 24}}, "nominal_atomic_percent": {"Sb": 15, "S": 64.6, "Te": 20.4}, "method": "One small cell of this glass. Two learned potentials were used, both NEPs fitted to r²SCAN-D3. The second is the first, fitted further with 1,739 structures of Sb with S, Se or Te. The second quenched this cell from the melt, at the density of its own larger glasses. The first's quench, which is also among the runs, only gave the glass's own record its density. r²SCAN-D3 in the DFT code relaxed the atoms without spin, with the volume held, and HSE06 was run on the result. A gap lies between a cell's highest filled and lowest empty levels at Γ. The gap without tail states leaves about four orbitals per hundred atoms out of each band. The formation energy is from the elements' crystals, with no correction. The quench is many orders of magnitude faster than any real melt's, and the glass has no hydrogen or pores, so a deposited film may be denser or lighter. This composition may crystallise or unmix when it is really melted. The potentials' structures are approximate, which can leave the gaps a little too narrow, and the second's haven't been compared with measurements. No glass with Sb and without Ge was compared with measurements.", "check_against_measurements": "None of these values has been checked against measurements.", "atoms_in_the_cell": {"S": 51, "Sb": 12, "Te": 16}, "shows_crystalline_order": false, "formation_energy_ev_per_atom": 0.001, "r2scan_gap_ev": null, "r2scan_gap_without_tail_states_ev": 1.472, "hse06_gap_ev": null, "hse06_gap_without_tail_states_ev": 1.967, "relaxation": {"converged": true, "largest_force_left_ev_per_angstrom": 0.03}, "structure_from_the_learned_potential": {"cubic_cell_side_angstrom": 13.208, "positions_angstrom": {"S": [[8.135, 1.883, 3.437], [12.148, 4.147, 1.954], [1.698, 11.908, 9.918], [1.965, 5.92, 5.132], [2.003, 3.435, 0.468], [4.445, 10.68, 6.713], [2.09, 1.483, 1.347], [7.151, 7.463, 9.918], [10.726, 12.125, 8.758], [11.205, 0.476, 5.229], [6.967, 12.11, 8.837], [10.313, 4.298, 4.932], [10.099, 7.512, 2.683], [8.105, 1.193, 0.231], [6.69, 8.745, 3.666], [1.393, 8.642, 2.477], [2.018, 2.014, 8.749], [5.638, 12.27, 12.502], [6.928, 4.867, 5.247], [7.035, 10.834, 12.48], [13.208, 9.15, 3.936], [1.999, 2.636, 6.831], [8.042, 2.007, 7.945], [5.238, 4.628, 1.929], [12.114, 2.776, 9.778], [12.633, 13.085, 12.938], [10.637, 4.636, 0.662], [3.64, 12.444, 9.812], [11.544, 2.301, 7.874], [1.951, 1.815, 3.323], [4.605, 0.024, 4.008], [0.071, 5.831, 2.271], [2.696, 10.223, 2.549], [9.337, 1.317, 1.893], [0.888, 3.298, 12.058], [4.376, 6.023, 11.867], [7.696, 5.108, 12.611], [3.935, 1.907, 3.944], [3.287, 9.437, 12.629], [2.029, 6.262, 7.133], [2.791, 8.343, 9.473], [10.483, 5.938, 10.369], [0.61, 6.83, 11.799], [12.595, 12.243, 5.053], [12.54, 8.418, 8.61], [2.705, 10.971, 0.636], [11.837, 10.257, 0.809], [9.221, 8.479, 12.68], [9.732, 10.782, 3.915], [11.918, 11.296, 12.216], [10.131, 10.872, 7.292]], "Sb": [[5.078, 10.487, 9.174], [1.216, 9.186, 11.177], [6.531, 7.297, 12.319], [11.169, 7.174, 0.473], [11.966, 6.951, 4.172], [1.502, 8.743, 7.422], [8.814, 5.009, 6.802], [9.068, 12.399, 5.635], [8.403, 4.423, 3.323], [5.503, 4.004, 12.739], [12.832, 6.165, 9.604], [9.493, 8.225, 10.195]], "Te": [[8.307, 3.035, 10.164], [3.026, 12.494, 6.108], [7.875, 10.499, 2.429], [5.136, 4.454, 8.503], [4.122, 7.029, 4.541], [12.991, 3.645, 6.411], [7.039, 8.978, 6.067], [0.537, 12.024, 7.531], [9.503, 7.781, 6.51], [6.05, 0.341, 1.294], [12.552, 12.261, 2.072], [5.604, 1.895, 7.631], [2.764, 3.926, 10.044], [8.714, 11.663, 10.439], [3.772, 6.575, 1.846], [10.496, 1.718, 11.282]]}}, "structure_relaxed_by_dft": {"cubic_cell_side_angstrom": 13.208, "positions_angstrom": {"S": [[8.38, 1.863, 3.1], [11.612, 4.296, 1.997], [2.11, 12.314, 10.298], [1.867, 5.973, 5.273], [2.052, 3.678, 0.322], [4.274, 10.156, 6.972], [2.282, 1.582, 0.737], [7.352, 7.295, 10.181], [10.41, 12.277, 8.83], [10.687, 0.541, 5.117], [6.972, 11.943, 8.772], [10.443, 4.309, 5.08], [9.845, 7.217, 3.099], [8.913, 0.647, 0.058], [6.721, 8.264, 4.298], [1.088, 8.523, 2.626], [2.463, 2.06, 8.724], [5.407, 12.484, 12.714], [7.14, 4.986, 5.081], [6.383, 10.757, 12.159], [12.514, 9.186, 3.483], [2.287, 2.555, 6.768], [8.158, 1.952, 7.425], [5.34, 4.667, 2.039], [12.212, 2.803, 9.484], [12.381, 0.026, 11.929], [11.121, 5.08, 0.131], [4.038, 12.528, 9.791], [11.896, 1.909, 7.583], [2.012, 1.426, 2.743], [4.843, 13.078, 3.49], [13.059, 5.47, 2.829], [2.421, 10.054, 2.67], [9.588, 1.8, 1.524], [1.079, 3.652, 11.768], [4.666, 5.994, 11.951], [7.597, 4.146, 12.375], [3.85, 1.647, 3.666], [2.971, 9.74, 12.702], [2.322, 6.243, 7.262], [2.7, 8.465, 9.699], [10.561, 5.822, 10.188], [0.255, 7.295, 12.059], [12.107, 12.534, 4.326], [12.578, 8.294, 8.607], [2.239, 11.079, 0.876], [10.752, 11.405, 0.964], [9.546, 8.448, 12.731], [9.241, 10.777, 3.718], [11.513, 11.457, 12.214], [10.419, 10.966, 7.253]], "Sb": [[5.24, 10.35, 9.549], [1.034, 9.522, 11.154], [7.059, 6.639, 12.502], [11.391, 7.483, 0.77], [11.849, 6.96, 4.556], [1.615, 8.668, 7.486], [8.76, 4.796, 6.881], [8.807, 12.131, 5.75], [8.83, 4.824, 3.261], [5.058, 3.774, 12.95], [12.945, 6.2, 9.851], [9.703, 8.164, 10.143]], "Te": [[7.921, 2.897, 10.091], [3.098, 12.214, 6.524], [7.004, 10.356, 2.996], [5.822, 4.392, 8.633], [4.019, 7.13, 4.63], [13.206, 3.394, 6.246], [7.12, 9.026, 6.544], [0.893, 11.937, 8.041], [9.498, 7.701, 6.914], [6.428, 0.17, 1.528], [12.239, 13.055, 1.96], [5.777, 2.057, 7.171], [3.067, 3.976, 10.105], [8.628, 11.519, 10.513], [4.161, 6.82, 1.95], [10.67, 1.899, 11.049]]}}, "notes_on_the_results": {"why_null": "Values of r2scan_gap_ev and hse06_gap_ev that aren't known to be sound are left out."}, "run_times": ["the first learned potential's quench at 0.5 K/ps in LAMMPS, 4 melts to a run, 4 runs (399 to 401 atoms): 6,055 to 7,322 s each on 4 vCPUs (AMD EPYC).", "the second learned potential's quench at 0.5 K/ps in LAMMPS, 16 melts to a run: 5,535 s on 16 vCPUs (AMD EPYC).", "the second learned potential's quench of small cells in LAMMPS, 6 cells to a run: 145 s on 8 vCPUs (AMD EPYC).", "r²SCAN-D3 relaxation of the atoms in the DFT code, 6 cells to a run: 1,549 s on 16 vCPUs (Intel Xeon).", "HSE06 single point, 6 cells to a run: 169 s on 16 vCPUs (Intel Xeon).", "r²SCAN-D3 single point, 6 cells to a run: 47 s on 16 vCPUs (Intel Xeon)."]}